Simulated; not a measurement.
{"title": "Ordered monolayers of R–PO(OH)₂ (R = 1H,1H,2H,2H-perfluorodecyl) on bare RuO₂(110)", "method": "Plane-wave PAW DFT in VASP 6.6.1, at 0 K with no vibrations. rev-vdW-DF2 relaxed the structures, and r²SCAN+rVV10, optB88-vdW and BEEF-vdW are single points on those. The three vdW-DFs use VASP's recommended PAW datasets at 500 eV, and r²SCAN+rVV10 harder ones at 600 eV. The single points have real-space projectors, a dipole correction and on a metal a finer mesh of k-points than the relaxations. Smearing is Gaussian, of 0.15 eV on a metal and otherwise 0.03, and energies are extrapolated to none. At each density, rigid molecules with extended chains were packed from random starts, the learned potential PET-MAD-S with D3 relaxed and varied the best of those, and DFT relaxed the lowest few. The free molecule is the lowest of up to four conformers, with its chain extended. A second search on the potential began from the lowest arrangements of the heads and their protons that it had found with ethyl tails.", "known_errors": "This kind of calculation missed our marks against measured monolayers, each of which was compared at its measured density, or else at the one with the lowest energy per molecule. For 33 layers the change of work function was off by 0.5 to 0.6 eV (69 to 87%, by the functional), mostly too negative, which is about as poor as guessing one value. Only 8 of those were measured from a clean face, and there rev-vdW-DF2 was off by 0.4 eV (56%). The tilts of 22 were off by 23° (109%), mostly too large. The thicknesses of 13 were off by 18%, and the densities of 18 by 19%, both mostly too small. The energies are unchecked. A second, harder search of 55 random layers found a packing over 0.1 eV lower for 3 of them, by up to 0.3 eV (16%). It moved their changes of work function, which depend strongly on the packing, by about 0.14 eV (12%) on average, and by up to 1.6 eV. Finer k-points moved 16 layers' energies by at most 0.02 eV (0.3% on average). The layer is a perfect crystal with at most three molecules in its cell, on a flat face. So small a cell can space the heads unevenly, which overstates a layer's crowding. A real layer has disordered chains, domains and pinholes, and may rebuild the face, as thiolates do on Cu, Ag and Au by binding adatoms. The search started from the stated form of the head, with acidic protons free to move, so another form may be lower. No barrier to forming the layer, or to its falling apart, was calculated. The energies leave out the entropy that a gas loses on binding, and any solvent, so they don't by themselves say which density forms. ", "face": {"name": "bare RuO₂(110)", "made": "The slab was cut from the bulk crystal, with 3 trilayers. The lowest is held at the bulk's places. It keeps the lattice constants of r²SCAN+rVV10, and was relaxed again in each layer's own cell.", "caveat": "This slab's lowest state is magnetic in r²SCAN+rVV10, and more weakly so in RPBE, which wasn't checked against a measurement. The values here are with no spin."}, "molecule": {"formula": "C₁₀H₆F₁₇O₃P", "smiles": "OP(=O)(O)CCC(F)(F)C(F)(F)C(F)(F)C(F)(F)C(F)(F)C(F)(F)C(F)(F)C(F)(F)F", "R": "1H,1H,2H,2H-perfluorodecyl"}, "equation": "R–PO(OH)₂ → RPO₃H* + H*", "notation": "* marks what is on the face, and a negative energy is downhill from the clean face and the gas. The H* is on one of the face's anions. A tilt is from the face's normal, and the thickness runs from the clean face's highest atom to each molecule's highest, both other than H, and is averaged over the cell's molecules. The change of work function is that of the vacuum level over the face, against that under the slab.", "layers": [{"molecules_per_nm²": 3.4, "area_per_molecule_Å²": 29.4, "molecules_in_the_cell": 2, "k_points": "5×7", "energy_of_the_equation_per_molecule_eV": {"rev-vdW-DF2": -3.53, "r²SCAN+rVV10": -3.89, "optB88-vdW": -4.07, "BEEF-vdW": -3.13}, "energy_per_area_in_rev-vdW-DF2_eV_per_nm²": -12.0, "change_of_work_function_eV": {"rev-vdW-DF2": 1.05, "r²SCAN+rVV10": 1.19, "optB88-vdW": 1.08, "BEEF-vdW": 1.19}, "work_function_of_the_clean_slab_eV": {"rev-vdW-DF2": 5.67, "r²SCAN+rVV10": 5.61, "optB88-vdW": 5.75, "BEEF-vdW": 5.79}, "tilt_of_each_tail_degrees": [20, 21], "thickness_Å": 14.9, "gauche_bonds_within_the_cell's_tails": 0, "each_molecule's_bonds_to_the_face_Å": ["O–Ru 2.09, O–Ru 2.12", "O–Ru 1.99"], "packings_relaxed_with_the_potential": 479, "DFT's_other_packings_above_it_eV_per_molecule": [0.02, 0.07], "doubts": ["Some of these results are doubtful; see the notes after them."], "notes_on_the_results": {"doubts": ["A run with spin in rev-vdW-DF2, on the relaxations' k-points, kept 1.9 μB a cell, which the values leave out."]}}, {"molecules_per_nm²": 2.55, "area_per_molecule_Å²": 39.2, "molecules_in_the_cell": 1, "k_points": "7×7", "energy_of_the_equation_per_molecule_eV": {"rev-vdW-DF2": -4.21, "r²SCAN+rVV10": -4.65, "optB88-vdW": -4.81, "BEEF-vdW": -3.71}, "energy_per_area_in_rev-vdW-DF2_eV_per_nm²": -10.7, "change_of_work_function_eV": {"rev-vdW-DF2": 0.6, "r²SCAN+rVV10": 0.73, "optB88-vdW": 0.64, "BEEF-vdW": 0.71}, "work_function_of_the_clean_slab_eV": {"rev-vdW-DF2": 5.7, "r²SCAN+rVV10": 5.61, "optB88-vdW": 5.75, "BEEF-vdW": 5.78}, "tilt_of_each_tail_degrees": [51], "thickness_Å": 10.9, "gauche_bonds_within_the_cell's_tails": 0, "each_molecule's_bonds_to_the_face_Å": ["O–Ru 2.04, O–Ru 2.12"], "packings_relaxed_with_the_potential": 239, "DFT's_other_packings_above_it_eV_per_molecule": [0.12], "doubts": ["Some of these results are doubtful; see the notes after them."], "notes_on_the_results": {"doubts": ["A run with spin in rev-vdW-DF2, on the relaxations' k-points, kept 1.2 μB a cell, which the values leave out."]}}, {"molecules_per_nm²": 2.04, "area_per_molecule_Å²": 49.0, "molecules_in_the_cell": 2, "k_points": "3×6", "energy_of_the_equation_per_molecule_eV": {"rev-vdW-DF2": -4.09, "r²SCAN+rVV10": -4.61, "optB88-vdW": -4.7, "BEEF-vdW": -3.55}, "energy_per_area_in_rev-vdW-DF2_eV_per_nm²": -8.3, "change_of_work_function_eV": {"rev-vdW-DF2": 0.16, "r²SCAN+rVV10": 0.27, "optB88-vdW": 0.18, "BEEF-vdW": 0.25}, "work_function_of_the_clean_slab_eV": {"rev-vdW-DF2": 5.68, "r²SCAN+rVV10": 5.61, "optB88-vdW": 5.76, "BEEF-vdW": 5.79}, "tilt_of_each_tail_degrees": [62, 65], "thickness_Å": 8.9, "gauche_bonds_within_the_cell's_tails": 0, "each_molecule's_bonds_to_the_face_Å": ["O–Ru 2.07, O–Ru 2.12", "O–Ru 2.03, O–Ru 2.06"], "packings_relaxed_with_the_potential": 478, "DFT's_other_packings_above_it_eV_per_molecule": [0.03, 0.06], "doubts": ["Some of these results are doubtful; see the notes after them."], "notes_on_the_results": {"doubts": ["A run with spin in rev-vdW-DF2, on the relaxations' k-points, kept 2.5 μB a cell, which the values leave out."]}}], "between_the_densities": {"molecules_per_nm²_with_the_lowest_energy_per_molecule": {"rev-vdW-DF2": 2.55, "r²SCAN+rVV10": 2.55, "optB88-vdW": 2.55, "BEEF-vdW": 2.55}, "one_density_is_within_0.05_eV_of_the_lowest_in_every_method": true, "energy_of_each_added_molecule_eV": {"from 2.04 to 2.55 per nm²": {"rev-vdW-DF2": -4.7, "r²SCAN+rVV10": -4.8, "optB88-vdW": -5.2, "BEEF-vdW": -4.4}, "from 2.55 to 3.40 per nm²": {"rev-vdW-DF2": -1.5, "r²SCAN+rVV10": -1.6, "optB88-vdW": -1.9, "BEEF-vdW": -1.4}}, "note": "An added molecule's energy is a small difference between two layers, which magnifies their errors several times."}, "structure_of_one_layer": {"molecules_per_nm²": 3.4, "cell_Å": [[7.709, -5.227, 0.0], [3.544, 5.227, 0.0], [0.0, 0.0, 42.0]], "atoms_Å": ["O 2.57 -1.74 1.00 held", "Ru 4.34 0.87 2.23 held", "Ru 3.85 -2.61 2.23 held", "O 6.32 1.02 2.23 held", "O 4.94 -1.02 2.23 held", "O 2.57 -1.74 3.46 held", "O 4.34 0.87 4.14", "Ru 2.57 -1.75 5.41", "Ru 5.63 -0.00 5.37", "O 4.54 -1.61 5.40", "O 6.71 1.60 5.39", "O 4.35 0.87 6.61", "O 2.57 -1.77 7.35", "Ru 4.31 0.88 8.54", "Ru 3.84 -2.62 8.62", "O 6.28 1.00 8.59", "O 4.94 -0.99 8.60", "O 2.57 -1.72 9.70", "O 5.14 -3.48 1.00 held", "Ru 6.91 -0.87 2.23 held", "Ru 6.42 -4.36 2.23 held", "O 8.89 -0.73 2.23 held", "O 7.51 -2.76 2.23 held", "O 5.14 -3.48 3.46 held", "O 6.90 -0.87 4.14", "Ru 5.14 -3.49 5.41", "Ru 8.19 -1.74 5.36", "O 7.11 -3.34 5.39", "O 9.28 -0.14 5.38", "O 6.91 -0.88 6.62", "O 5.13 -3.51 7.35", "Ru 6.91 -0.88 8.55", "Ru 6.41 -4.39 8.59", "O 8.89 -0.76 8.58", "O 7.48 -2.78 8.56", "O 5.14 -3.51 9.84", "O 0.00 -0.00 1.00 held", "Ru 1.77 2.61 2.23 held", "Ru 1.28 -0.87 2.23 held", "O 3.75 2.76 2.23 held", "O 2.37 0.73 2.23 held", "O 0.00 -0.00 3.46 held", "O 9.48 -2.62 4.14", "Ru 7.71 -5.23 5.40", "Ru 3.06 1.74 5.36", "O 1.97 0.14 5.40", "O 4.14 3.34 5.39", "O 9.47 -2.59 6.59", "O 7.70 -5.23 7.33", "Ru 9.46 -2.64 8.49", "Ru 1.29 -0.88 8.59", "O 3.71 2.77 8.55", "O 2.36 0.71 8.46", "O 7.75 -5.22 10.01", "O 1.73 2.22 10.55", "P 3.01 1.93 11.37", "O 3.63 3.30 11.85", "O 4.06 1.04 10.64", "C 2.49 1.06 12.86", "C 3.42 1.25 14.07", "C 3.05 0.28 15.18", "F 3.23 -1.03 14.77", "F 1.72 0.41 15.50", "C 3.91 0.49 16.46", "F 5.23 0.46 16.06", "F 3.66 1.75 16.94", "C 3.72 -0.55 17.61", "F 4.34 -1.71 17.25", "F 2.39 -0.79 17.78", "C 4.32 -0.05 18.98", "F 5.50 0.59 18.74", "F 3.43 0.84 19.53", "C 4.55 -1.19 20.03", "F 3.42 -1.94 20.10", "F 5.59 -1.98 19.61", "C 4.90 -0.66 21.47", "F 3.78 -0.13 22.03", "F 5.85 0.32 21.37", "C 5.44 -1.77 22.43", "F 4.63 -2.86 22.36", "F 6.70 -2.12 22.05", "C 5.52 -1.34 23.93", "F 6.21 -0.18 24.06", "F 4.29 -1.19 24.46", "F 6.16 -2.31 24.63", "H 3.54 4.06 11.18", "H 2.43 -0.01 12.58", "H 1.47 1.40 13.09", "H 3.35 2.28 14.46", "H 4.47 1.06 13.80", "O 7.01 -0.77 10.53", "P 6.56 -1.39 11.86", "O 6.40 -2.91 11.87", "O 5.18 -0.72 12.28", "C 7.79 -0.82 13.04", "C 7.59 -1.30 14.47", "C 8.54 -0.57 15.40", "F 8.22 0.78 15.44", "F 9.84 -0.66 14.93", "C 8.53 -1.14 16.85", "F 7.26 -1.06 17.34", "F 8.86 -2.47 16.73", "C 9.50 -0.48 17.88", "F 9.27 0.87 17.90", "F 10.79 -0.69 17.46", "C 9.34 -1.03 19.35", "F 8.23 -0.44 19.90", "F 9.13 -2.38 19.30", "C 10.57 -0.75 20.27", "F 11.63 -1.49 19.84", "F 10.88 0.58 20.15", "C 10.32 -1.09 21.78", "F 9.77 -2.33 21.87", "F 9.45 -0.18 22.30", "C 11.62 -1.07 22.65", "F 12.40 -2.14 22.32", "F 12.31 0.08 22.39", "C 11.38 -1.13 24.20", "F 10.80 0.01 24.65", "F 10.59 -2.18 24.51", "F 12.57 -1.28 24.81", "H 4.82 -0.06 11.60", "H 7.77 0.29 12.98", "H 8.77 -1.13 12.65", "H 7.77 -2.39 14.56", "H 6.56 -1.11 14.83", "H 8.20 -4.44 10.43", "H 5.58 -3.26 10.80"]}, "run_times": ["rev-vdW-DF2 relaxation of a molecule in VASP, with the learned potential PET-MAD-S choosing the steps, 3 runs (37 atoms): 749 to 2,086 s each on 32 vCPUs (AMD EPYC).", "single points of a molecule in VASP, in rev-vdW-DF2, optB88-vdW, BEEF-vdW (37 atoms): 1,159 s on 32 vCPUs (AMD EPYC).", "single points of a molecule in VASP, in r²SCAN+rVV10 (37 atoms): 684 s on 32 vCPUs (AMD EPYC).", "search over packings with the learned potential PET-MAD-S and D3, 20 runs (80 to 164 atoms): 634 to 2,766 s each on 32 vCPUs (AMD EPYC, Intel Xeon).", "rev-vdW-DF2 relaxation in VASP, with the learned potential PET-MAD-S choosing the steps, 15 runs (54 to 164 atoms): 1,926 to 28,473 s each on 32 vCPUs (AMD EPYC, Intel Xeon).", "single points in VASP, in rev-vdW-DF2, optB88-vdW, BEEF-vdW, 9 runs (54 to 164 atoms): 4,321 to 23,197 s each on 32 vCPUs (AMD EPYC, Intel Xeon).", "single points in VASP, in r²SCAN+rVV10, 5 runs (36 to 128 atoms): 4,768 to 23,227 s each on 32 vCPUs (AMD EPYC, Intel Xeon).", "single points in VASP, in rev-vdW-DF2, with spin, 3 runs (73 to 164 atoms): 3,384 to 5,298 s each on 32 vCPUs (AMD EPYC, Intel Xeon).", "search over packings with the learned potential PET-MAD-S and D3, 10 runs (49 to 73 atoms): 256 to 622 s each on 16 vCPUs (AMD EPYC, Intel Xeon).", "rev-vdW-DF2 relaxation in VASP, with the learned potential PET-MAD-S choosing the steps, 3 runs (36 atoms): 1,876 to 2,635 s each on 16 vCPUs (AMD EPYC).", "single points in VASP, in rev-vdW-DF2, optB88-vdW, BEEF-vdW (36 atoms): 7,640 s on 16 vCPUs (AMD EPYC).", "single points in VASP, with no result as it ran out of memory: 7,248 s on 32 vCPUs (AMD EPYC).", "single points in VASP, in r²SCAN+rVV10 (164 atoms): 11,165 s on 60 vCPUs (Intel Xeon)."]}